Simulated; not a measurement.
{"property": "local vibrational modes of a defect", "host": "monoclinic ZrO₂", "formula": "ZrO2", "defect": "Nb on a site of Zr paired with Si on a site of Zr", "symbol": "Nb_Zr–Si_Zr", "charge": "+1", "space_group_of_the_host": "P2_1/c", "series": ["Local modes of Si on a site of Zr paired with another defect, in monoclinic ZrO₂", "Local modes of Nb_Zr–Si_Zr in monoclinic ZrO₂, by charge", "Local modes of Nb_Zr–Si_Zr(+1) across hosts"], "method": "Every value is calculated by DFT, and not measured, in the plane-wave PAW program VASP 6.6.1, and is in the meta-GGA r²SCAN unless it's under another method's name. The cell has 72 sites, on the lattice of r²SCAN in our DFT code, with one mean-value k-point, a cutoff of 500 eV and the PAW files Nb_sv_GW, O_GW_new, Si and Zr_sv_GW. Its charge has a uniform background, and its forces no correction for that. Each run began with a rough one in PBEsol, from neutral atoms, whose mismatch in charge can set off a BRMIX warning there. The form and spin that it starts from were the lowest at this charge in HSE06, in a search of many sites, shapes and spins in our DFT code, on an earlier build, in which this charge is stable for some Fermi levels. That leaves out states whose carrier spreads into the host's bands. Such a search misses a lower form in about 4% of cases. r²SCAN relaxed that start, and moved the light atom (Si#1) by ±0.02 Å along three axes. The other force constants began as the perfect supercell's in r²SCAN, with guessed springs for new bonds. Those that a local mode needs were then calculated, by further moves along it, until at least 95% of it lay along calculated moves. That analysis is by our own code. To compare methods, the screened hybrid HSE06 and the GGAs PBEsol and RPBE were each set to relax the defect in that cell, and to move it there along the highest of those modes, up to three (only the highest of a degenerate set), allowing for a small change in their shape. All keep that one lattice. Each method's own would change its values. There is no dispersion term, spin–orbit coupling, temperature or zero-point expansion of the lattice.", "lab_check": "For modes of heavier atoms, r²SCAN passed a check against 45 measured lines in semiconductors, with none in an oxide. It found no mode for one. Its harmonic values of the rest were 2.0% off on average and 9% at worst, and its changes between defects in one host were 8% off, with the right sign in 269 of the 270 that were over 3%. HSE06 was about 2% off, and PBEsol and RPBE 3 to 4% too low. Over both H and heavier atoms, 45 isotope shifts were 4.6% off. Most of the measured lines were read in abstracts, reviews and tables, and no mode in a gap of the host's bands was among them.", "known_error": "In 95 defects in oxides, nitrides and other crystals with wide gaps, a cell of about twice this size changed local modes by 0.5% on average and 2.6% at most, but for one that relaxed otherwise. A 2×2×2 k-mesh changed those of about 120 defects by 0.2% on average and 3% at most. Harder PAW files at 950 eV changed 115 defects' modes by 0.5% on average and 7% at most. Moving every atom changed three defects' by at most 0.2%. A mode near a band's edge can count as local in one cell and not in another, and one can be missed if it's weakly localised, above all in a gap, or if it lies mostly on a displaced neighbour. Under 1,000 cm⁻¹ HSE06's values, which come from its forces, are now and then rough. ", "definitions": "A local mode here lies outside the perfect crystal's phonon bands (over 1% above their top, or in a gap and 2.5% clear of them), and has at least 30% of its kinetic energy on the light atoms and their neighbours. The defect's other atoms may have modes of their own, which are given apart, and only where they were calculated and lie over 2% above the bands. The point group is that of the atoms within about 3 Å of the defect, to 0.05 Å. Modes that it makes degenerate are given as one, at their mean, since the cell's shape and its k-points can split them, and can lower the point group too. Wavenumbers are harmonic unless they're called anharmonic, and are for each element's commonest isotope. Whether a mode shows in infrared absorption or Raman scattering isn't calculated. A light atom's force constants and own wavenumbers are with every other atom held, along its three principal axes, and aren't lines of a spectrum. Its quartiles are those of the wavenumbers among which its kinetic energy along that axis is shared once all atoms move. Inside the host's bands these are rough, since they rest mostly on the perfect crystal's force constants, and are no sharp lines. A small v is a vacancy.", "structure_in_r²SCAN": {"shape": "One Nb lies on a 7-fold site of Zr, with 7 O at 1.94 to 2.22 Å. One Si lies 0.56 Å from a 7-fold site of Zr, with 4 O at 1.64 to 1.71 Å. Those two atoms are 3.86 Å apart.", "point_group": "C1", "atoms_Å": {"Si#1": "0.000 0.000 0.000", "O#2": "1.270 0.993 0.298", "O#3": "0.565 -1.372 -0.727", "O#4": "-1.049 0.896 -0.967", "O#5": "0.012 -0.579 1.614", "Nb#6": "-2.773 -2.663 -0.334"}, "largest_force_left_eV/Å": 0.009}, "electrons_in_r²SCAN": {"net_spin_μB": 0, "least_gap_within_one_spin_at_the_k_point_eV": 3.73, "energies_of_other_net_spins_above_it_unrelaxed_eV": {"2 μB": 3.77}}, "top_of_the_host's_phonon_bands_in_r²SCAN": "806 cm⁻¹, from the force constants of a perfect cell of 144 sites. Those lack the long-range field of the longest longitudinal optical waves, which may lie higher, or in a gap. Without that field a gap among the optical bands can also close, and a mode in it then isn't listed.", "local_modes": [{"r²SCAN_wavenumber_cm⁻¹": 941, "degeneracy": 1, "lies": "17% above the host's phonon bands", "motion": "It mainly stretches O#2–Si#1.", "shares_of_its_kinetic_energy": {"O#2": 0.71, "Si#1": 0.2, "O#5": 0.04}, "moves_for_a_longest_of_1": {"Si#1": "-0.29 -0.24 -0.14", "O#2": "0.75 0.66 0.05", "O#5": "-0.06 -0.13 0.20"}, "changes_of_bonds_with_those_moves": {"Si#1–O#2": 1.38, "Si#1–O#3": -0.14, "Si#1–O#4": -0.11, "Si#1–O#5": 0.28}, "isotopes_in_r²SCAN": [{"change": "³⁰Si in place of ²⁸Si at Si#1", "wavenumber_cm⁻¹": 935, "shift_cm⁻¹": -6.0}, {"change": "¹⁸O in place of ¹⁶O at O#2", "wavenumber_cm⁻¹": 904, "shift_cm⁻¹": -37.1}], "by_method_cm⁻¹": {"r²SCAN": 941, "HSE06": 941, "PBEsol": 907, "RPBE": 919}, "methods'_range_as_%_of_their_mean": 3.7}, {"r²SCAN_wavenumber_cm⁻¹": 871, "degeneracy": 1, "lies": "8% above the host's phonon bands", "motion": "It mainly stretches O#3–Si#1.", "shares_of_its_kinetic_energy": {"O#3": 0.62, "Si#1": 0.26, "O#5": 0.04}, "moves_for_a_longest_of_1": {"Si#1": "-0.15 0.45 0.12", "O#2": "0.06 0.06 -0.02", "O#3": "0.29 -0.79 -0.54", "O#4": "0.03 -0.06 0.02", "O#5": "-0.05 -0.10 0.22"}, "changes_of_bonds_with_those_moves": {"Si#1–O#3": 1.47, "Si#1–O#4": -0.32, "Si#1–O#5": 0.27}, "isotopes_in_r²SCAN": [{"change": "³⁰Si in place of ²⁸Si at Si#1", "wavenumber_cm⁻¹": 863, "shift_cm⁻¹": -7.4}, {"change": "¹⁸O in place of ¹⁶O at O#3", "wavenumber_cm⁻¹": 842, "shift_cm⁻¹": -28.8}], "by_method_cm⁻¹": {"r²SCAN": 871, "HSE06": 876, "PBEsol": 838, "RPBE": 844}, "methods'_range_as_%_of_their_mean": 4.4}], "light_atoms_in_r²SCAN": [{"atom": "Si#1", "neighbours_Å": {"O#2": 1.639, "O#3": 1.652, "O#4": 1.685, "O#5": 1.714}, "principal_axes": [{"axis": "0.57 0.58 0.59", "force_constant_eV/Å²": 41.3, "own_wavenumber_cm⁻¹": 634, "quartiles_cm⁻¹": [370, 550, 800]}, {"axis": "-0.48 0.81 -0.34", "force_constant_eV/Å²": 38.1, "own_wavenumber_cm⁻¹": 609, "quartiles_cm⁻¹": [330, 530, 800]}, {"axis": "0.67 0.09 -0.74", "force_constant_eV/Å²": 26.6, "own_wavenumber_cm⁻¹": 508, "quartiles_cm⁻¹": [260, 440, 650]}]}], "bonds_by_method_Å": {"mean from Si#1 to O#2, O#3 and O#4": {"r²SCAN": 1.659, "HSE06": 1.657, "PBEsol": 1.674, "RPBE": 1.672}}, "host_crystal": {"primitive_cell_Å": ["5.1534 0.0000 -0.0098", "0.0000 5.2249 0.0000", "-0.8617 0.0000 5.2606"], "supercell_matrices": {"72 sites": [[-1, 1, 1], [-1, -1, 1], [1, 0, 2]]}}, "run_times": ["r²SCAN relaxation, force constants and local modes, in VASP, in the small cell (72 atoms): 3,280 s on 16 vCPUs (AMD EPYC).", "HSE06 relaxation and displacements, in VASP, in the small cell (72 atoms): 4,536 s on 32 vCPUs (AMD EPYC).", "PBEsol relaxation and displacements, in VASP, in the small cell (72 atoms): 387 s on 16 vCPUs (AMD EPYC).", "RPBE relaxation and displacements, in VASP, in the small cell (72 atoms): 563 s on 16 vCPUs (AMD EPYC).", "r²SCAN single point at another spin, in VASP, in the small cell (72 atoms): 179 s on 16 vCPUs (Intel Xeon)."]}